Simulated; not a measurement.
{"subject": "Diffusion of Sn in place of Al, with one Al vacancy, along the (211) twin boundary of CuAl2 (θ phase)", "series": ["Vacancies, alone or with a guest, diffusing along the (211) twin boundary of CuAl2 (θ phase), in which the moving element changes", "Diffusion of Sn in place of Al, with one Al vacancy, along grain boundaries of CuAl2 (θ phase), in which the boundary changes"], "method": "Plane-wave PAW r²SCAN, at a cutoff of 450 eV, with no spin–orbit coupling, zero-point energy, tunnelling or entropy. The periodic cell has 144 sites and one defect, 8.4 Å from its images. Its size is fixed, as are the atoms at its second boundary, 14.1 Å away. The perfect crystal's cell has 96 sites, and meshes that are about as dense. A learned potential proposed the defect's forms and the hops between them, some of several atoms at once, within about 4.5 Å of the boundary. An optimiser of ours then relaxed on r²SCAN's forces the forms that might be lowest, and the forms and saddles of the lowest routes, aiming at 0.03 eV/Å, on 5 k-points and with a Gaussian smearing of 0.25 eV. Those runs had no spin. It passed by those of the host's hops that the potential, corrected by the case's DFT results, put about 0.3 eV or more under their route's top. Hops in which atoms pass from site to site in a ring round the cell, or that take an antisite about half its width from the rest of the defect, were left out. Each relaxed hop was traced from end to end, in steps that move no atom by more than about 1 Å, so a short one may have no points but its ends and its top. No frequencies were calculated. Each energy is a single point on 27 k-points, with a search for lower electronic states, extrapolated from a smearing of 0.15 eV. There the program solves a few k-points and interpolates to the rest, and the search's trials take a coarser mesh. The other methods are such single points on r²SCAN's deciding structures, on 27 k-points, scaled to their own volume of CuAl2: PBEsol (360 eV, lengths × 1.0011) and RPBE (360 eV, lengths × 1.0199). Lengths, charges and moments are r²SCAN's. A route is a chain of hops that carries Sn on without end, at least partly along the named direction, and its migration barrier is its highest point over that defect's lowest form. A guest and its vacancy or extra atom travel together, within about half the cell's width, so routes on which they part are left out. Of the host's atoms only Al was sent from site to site, so forms and routes with antisites weren't sought, though any that turned up count. They could raise or lower the barrier. Each migration barrier counts from the lowest state in its own cell, so where the boundary binds the mover it can have a higher one than the crystal and still carry more.", "known_errors": "In random cases without a gap, a second search, twice as hard and on another potential, changed the easiest direction's value by 0.03 eV on average (2% of the mean value), and by over 0.1 eV in 4 of 32, and the other direction's by 0.02 eV on average (1% of the mean value), and by over 0.1 eV in 3 of 32. In tests, mostly of metals' grain boundaries, a new search in a cell of about twice the area changed the easiest direction's value by 0.15 eV on average (8% of the mean value), and by over 0.1 eV in 7 of 12, and the other direction's by 0.13 eV on average (6% of the mean value), and by over 0.1 eV in 3 of 11. One ordered boundary or interface at 0 K isn't a real one, which is more disordered and has many routes. ", "lab_check": "Too few measurements could be compared to pass or fail our migration barriers in conducting compounds. The mean error of r²SCAN was 1.56 eV for 3 loosely measured activation energies of guests in films of TiN (205% of their size, with all of ours too high). Such measurements disagree widely, and a film may have open gaps between its grains.", "clean_boundary": {"method": "r²SCAN", "crystal": "θ phase", "disorientation_deg": 68.16, "energy_J_m2": 0.283, "excess_volume_A": -0.0, "work_of_separation_J_m2": 2.2, "roomiest_hole_radius_A": 2.11, "roomiest_hole_radius_in_the_bulk_A": 1.85, "repeat_in_coincidence_cells": 1, "found_by": "A search of 873 trials on interatomic potentials, ranked by the learned PET-MAD, varied the grains' slide, the boundary's number of atoms and its repeat, at the crystal's composition. r²SCAN relaxed the lowest candidates, and this is the lowest of those that ended soundly, or the simplest that ties with it."}, "doubts": ["At the boundary a lone Al vacancy's lowest form has antisites in r²SCAN. Those weren't sought systematically beside the guest, so the pair may be only metastable, and its values don't compare with that vacancy's."], "in_the_perfect_crystal": [{"defect": "Sn in place of Al, with one Al vacancy", "searched": {"PET-MAD": {"starts": 122, "forms": 22, "paths": 63}, "r²SCAN": {"forms": 7, "paths": 6, "further_tops_looked_at": 2}}, "forms": [{"form": "A", "Sn": {"neighbours_A": {"Cu": [2.6, 2.6, 2.68, 2.68], "Al": [2.79, 3.01, 3.01, 3.01, 3.18, 3.18, 3.24, 3.24, 3.29, 3.29]}, "next_atom_beyond_those_A": 4.13, "Voronoi_volume_A3": 18.1, "from_the_nearest_Al_site_A": 0.17, "Bader_charge_e": -0.24}, "emptiest_Al_site_before_it_was_emptied": {"neighbours_A": {"Cu": [2.56, 2.56, 2.56, 2.56], "Al": [2.7, 2.85, 2.85, 3.07, 3.07, 3.07, 3.07, 3.19, 3.19, 3.19, 3.19]}, "next_atom_beyond_those_A": 4.24, "Voronoi_volume_A3": 15.6}, "nearest_atom_to_that_site_now_A": 2.6, "Sn_to_that_A": 2.71, "over_the_lowest_form_eV": {"r²SCAN": 0.0}}, {"form": "B", "Sn": {"neighbours_A": {"Cu": [2.75, 2.75, 2.75, 2.75], "Al": [2.96, 2.96, 2.96, 2.97, 3.12, 3.12, 3.16, 3.16]}, "next_atom_beyond_those_A": 3.63, "Voronoi_volume_A3": 19.8, "from_the_nearest_Al_site_A": 0.48, "Bader_charge_e": -0.07}, "emptiest_Al_site_before_it_was_emptied": {"neighbours_A": {"Cu": [2.56, 2.56, 2.56, 2.56], "Al": [2.7, 2.85, 2.85, 3.07, 3.07, 3.07, 3.07, 3.19, 3.19, 3.19, 3.19]}, "next_atom_beyond_those_A": 4.24, "Voronoi_volume_A3": 15.6}, "nearest_atom_to_that_site_now_A": 2.23, "Sn_to_that_A": 2.23, "over_the_lowest_form_eV": {"r²SCAN": 0.02}}, {"form": "C", "Sn": {"neighbours_A": {"Cu": [2.65, 2.65, 2.65, 2.65], "Al": [2.76, 3.01, 3.02, 3.07, 3.08, 3.08, 3.08, 3.19, 3.19, 3.38, 3.38]}, "next_atom_beyond_those_A": 4.1, "Voronoi_volume_A3": 16.9, "from_the_nearest_Al_site_A": 0.2, "Bader_charge_e": -0.34}, "emptiest_Al_site_before_it_was_emptied": {"neighbours_A": {"Cu": [2.56, 2.56, 2.56, 2.56], "Al": [2.7, 2.85, 2.85, 3.07, 3.07, 3.07, 3.07, 3.19, 3.19, 3.19, 3.19]}, "next_atom_beyond_those_A": 4.24, "Voronoi_volume_A3": 15.6}, "nearest_atom_to_that_site_now_A": 2.62, "Sn_to_that_A": 5.41, "over_the_lowest_form_eV": {"r²SCAN": 0.24}}, {"form": "D", "Sn": {"neighbours_A": {"Cu": [2.64, 2.64, 2.64, 2.65], "Al": [2.76, 3.0, 3.0, 3.09, 3.09, 3.1, 3.1, 3.23, 3.23, 3.27, 3.27]}, "next_atom_beyond_those_A": 4.16, "Voronoi_volume_A3": 16.8, "from_the_nearest_Al_site_A": 0.07, "Bader_charge_e": -0.35}, "emptiest_Al_site_before_it_was_emptied": {"neighbours_A": {"Cu": [2.56, 2.56, 2.56, 2.56], "Al": [2.7, 2.85, 2.85, 3.07, 3.07, 3.07, 3.07, 3.19, 3.19, 3.19, 3.19]}, "next_atom_beyond_those_A": 4.24, "Voronoi_volume_A3": 15.6}, "nearest_atom_to_that_site_now_A": 2.6, "Sn_to_that_A": 4.79, "over_the_lowest_form_eV": {"r²SCAN": 0.24}}], "main_hops": [{"hop": 1, "between_forms": ["A", "A"], "atoms_that_move_A": [["Sn", 2.57]], "Sn_at_the_top": {"neighbours_A": {"Cu": [2.44, 2.44]}, "next_atom_beyond_those_A": 2.86, "Voronoi_volume_A3": 20.2, "Bader_charge_e": -0.14}, "top_over_its_two_ends_eV": {"r²SCAN": [0.62, 0.62]}, "top_over_the_lowest_form_eV": {"r²SCAN": 0.62}}, {"hop": 2, "between_forms": ["C", "one that isn't listed"], "atoms_that_move_A": [["Al", 2.58]], "Al_at_the_top": {"neighbours_A": {"Cu": [2.34, 2.34]}, "next_atom_beyond_those_A": 2.76, "Voronoi_volume_A3": 19.0, "Bader_charge_e": 1.21}, "top_over_the_lowest_form_eV": {"r²SCAN": 0.76}}, {"hop": 3, "between_forms": ["C", "D"], "atoms_that_move_A": [["Al", 2.65]], "Al_at_the_top": {"neighbours_A": {"Al": [2.77, 2.78, 2.78, 2.78, 2.95, 2.95], "Cu": [3.22, 3.22, 3.22, 3.22, 3.22, 3.22, 3.23, 3.23]}, "next_atom_beyond_those_A": 3.66, "Voronoi_volume_A3": 19.8}, "top_over_its_two_ends_eV": {"r²SCAN": [0.56, 0.56]}, "top_over_the_lowest_form_eV": {"r²SCAN": 0.8}}], "lowest_route_in_any_direction": {"hops_in_a_repeat": 10, "repeat_A": 4.87, "highest_hop": 3, "migration_barrier_eV": {"r²SCAN": 0.8, "PBEsol": 0.71, "RPBE": 0.74}}}], "at_the_boundary": [{"defect": "Sn in place of Al, with one Al vacancy", "searched": {"PET-MAD": {"starts": 700, "forms": 284, "paths": 518}, "r²SCAN": {"forms": 14, "paths": 9, "further_tops_looked_at": 2}}, "forms": [{"form": "A", "Sn": {"height_A": 0.75, "neighbours_A": {"Cu": [2.65, 2.71, 2.8, 2.84], "Al": [2.8, 2.96, 3.04, 3.14, 3.15, 3.22, 3.24]}, "next_atom_beyond_those_A": 3.53, "Voronoi_volume_A3": 19.9, "from_the_nearest_Al_site_A": 0.67}, "emptiest_Al_site_before_it_was_emptied": {"height_A": 0.72, "neighbours_A": {"Cu": [2.45, 2.52, 2.67, 2.71], "Al": [2.63, 2.74, 2.75, 2.83, 3.05, 3.06, 3.08, 3.2, 3.22]}, "next_atom_beyond_those_A": 3.81, "Voronoi_volume_A3": 15.4}, "nearest_atom_to_that_site_now_A": 1.99, "Sn_to_that_A": 1.99, "over_the_lowest_form_eV": {"r²SCAN": 0.0}}, {"form": "B", "Sn": {"height_A": 0.42, "neighbours_A": {"Cu": [2.67, 2.69, 2.7, 2.75], "Al": [2.76, 2.79, 3.03, 3.16, 3.23, 3.3, 3.35, 3.4]}, "next_atom_beyond_those_A": 3.8, "Voronoi_volume_A3": 19.8, "from_the_nearest_Al_site_A": 0.47}, "emptiest_Al_site_before_it_was_emptied": {"height_A": 1.32, "neighbours_A": {"Cu": [2.46, 2.49, 2.55, 2.56], "Al": [2.63, 2.86, 2.87, 3.06, 3.06, 3.07, 3.09]}, "next_atom_beyond_those_A": 3.13, "Voronoi_volume_A3": 15.5}, "nearest_atom_to_that_site_now_A": 2.17, "Sn_to_that_A": 2.17, "over_the_lowest_form_eV": {"r²SCAN": 0.04}}, {"form": "C", "Sn": {"height_A": 1.1, "neighbours_A": {"Cu": [2.59, 2.62, 2.68, 3.16], "Al": [2.79, 2.81, 2.93, 3.08, 3.13, 3.15, 3.21, 3.22]}, "next_atom_beyond_those_A": 3.39, "Voronoi_volume_A3": 18.3, "from_the_nearest_Al_site_A": 0.12}, "emptiest_Al_site_before_it_was_emptied": {"height_A": 0.72, "neighbours_A": {"Cu": [2.45, 2.52, 2.67, 2.71], "Al": [2.63, 2.74, 2.75, 2.83, 3.05, 3.06, 3.08, 3.2, 3.22]}, "next_atom_beyond_those_A": 3.81, "Voronoi_volume_A3": 15.4}, "nearest_atom_to_that_site_now_A": 2.25, "Sn_to_that_A": 3.15, "over_the_lowest_form_eV": {"r²SCAN": 0.42}}, {"form": "D", "Sn": {"height_A": 0.69, "neighbours_A": {"Cu": [2.64, 2.69, 2.82, 2.86], "Al": [2.75, 2.76, 2.82, 3.02, 3.16, 3.29, 3.32, 3.39]}, "next_atom_beyond_those_A": 3.95, "Voronoi_volume_A3": 19.0, "from_the_nearest_Al_site_A": 0.28}, "emptiest_Al_site_before_it_was_emptied": {"height_A": 1.02, "neighbours_A": {"Cu": [2.46, 2.5, 2.55, 3.09], "Al": [2.7, 2.75, 2.9, 2.91, 2.98]}, "next_atom_beyond_those_A": 3.12, "Voronoi_volume_A3": 16.0}, "nearest_atom_to_that_site_now_A": 2.34, "Sn_to_that_A": 3.04, "over_the_lowest_form_eV": {"r²SCAN": 0.5}}], "main_hops": [{"hop": 1, "between_forms": ["one that isn't listed", "one that isn't listed"], "atoms_that_move_A": [["Al", 2.41]], "Al_at_the_top": {"height_A": 0.01, "neighbours_A": {"Cu": [2.36, 3.13], "Al": [2.64, 2.66, 2.86, 2.94], "Sn": [3.0]}, "next_atom_beyond_those_A": 3.45, "Voronoi_volume_A3": 20.0}, "top_over_the_lowest_form_eV": {"r²SCAN": 1.01}}, {"hop": 2, "between_forms": ["one that isn't listed", "one that isn't listed"], "atoms_that_move_A": [["Al", 3.16]], "Al_at_the_top": {"height_A": 0.55, "neighbours_A": {"Cu": [2.35, 2.55, 2.59], "Al": [2.65, 2.73, 2.98], "Sn": [2.66]}, "next_atom_beyond_those_A": 3.37, "Voronoi_volume_A3": 18.9}, "top_over_the_lowest_form_eV": {"r²SCAN": 1.04}}, {"hop": 3, "between_forms": ["one that isn't listed", "D"], "atoms_that_move_A": [["Al", 2.99]], "Al_at_the_top": {"height_A": 0.22, "neighbours_A": {"Cu": [2.39, 2.46, 2.47, 2.74], "Al": [2.55, 2.55, 2.56]}, "next_atom_beyond_those_A": 3.45, "Voronoi_volume_A3": 17.8}, "top_over_the_lowest_form_eV": {"r²SCAN": 1.06}}, {"hop": 4, "between_forms": ["C", "D"], "atoms_that_move_A": [["Sn", 2.97], ["Al", 0.83]], "Sn_at_the_top": {"height_A": 0.82, "neighbours_A": {"Al": [2.63, 2.69, 2.75, 2.91, 3.01, 3.12], "Cu": [2.9, 3.22, 3.28]}, "next_atom_beyond_those_A": 3.77, "Voronoi_volume_A3": 21.3}, "top_over_its_two_ends_eV": {"r²SCAN": [0.65, 0.58]}, "top_over_the_lowest_form_eV": {"r²SCAN": 1.07}}], "lowest_route_along_[01-1]": {"hops_in_a_repeat": 13, "repeat_A": {"[01-1]": 0.84, "normal to [01-1]": 4.8}, "highest_hop": 4, "migration_barrier_eV": {"r²SCAN": 1.07, "PBEsol": 1.19, "RPBE": 1.06}}, "lowest_route_along_the_normal_to_[01-1]": {"hops_in_a_repeat": 13, "repeat_A": {"[01-1]": 0.84, "normal to [01-1]": 4.8}, "highest_hop": 4, "migration_barrier_eV": {"r²SCAN": 1.07, "PBEsol": 1.19, "RPBE": 1.06}}}], "result": {"in the perfect crystal": {"migration_barrier_eV": {"r²SCAN": 0.8, "PBEsol": 0.71, "RPBE": 0.74}}, "along [01-1]": {"migration_barrier_eV": {"r²SCAN": 1.07, "PBEsol": 1.19, "RPBE": 1.06}}, "along the normal to [01-1]": {"migration_barrier_eV": {"r²SCAN": 1.07, "PBEsol": 1.19, "RPBE": 1.06}}, "segregation_energy_eV_negative_if_bound": {"r²SCAN": -0.77, "PBEsol": -0.74, "RPBE": -0.67}, "easiest_top_over_the_lowest_state_in_the_perfect_crystal_eV": {"r²SCAN": 0.3, "PBEsol": 0.45, "RPBE": 0.39}, "easiest_direction_less_the_perfect_crystal_eV": {"r²SCAN": 0.28, "PBEsol": 0.47, "RPBE": 0.32}, "agreement": "The methods agree on the sign. In r²SCAN, PBEsol and RPBE the migration barrier is higher along the boundary. They span 0.19 eV, or 40% of the largest.", "with_the_segregation_energy_counted": {"about": "That difference plus the segregation energy is the change in the activation energy of the flux that this defect carries, while it's dilute and in equilibrium with the perfect crystal. A strongly bound one soon fills its sites, and then gains less. Another defect may carry more.", "easiest_direction_less_the_perfect_crystal_eV": {"r²SCAN": -0.5, "PBEsol": -0.27, "RPBE": -0.35}, "agreement": "The methods agree on the sign. In r²SCAN, PBEsol and RPBE that flux has a lower activation energy along the boundary. They span 0.23 eV, or 46% of the largest."}, "log10_rates": {"about": "The common logarithm of (kT/h) exp(−E/kT), per second, with that migration barrier as E. The prefactor is assumed, and entropies and correlation are left out, so it may be off by a few powers of ten. It's for a defect that is already there.", "at_100_C": {"easiest direction": {"r²SCAN": -1.6, "PBEsol": -3.2, "RPBE": -1.4, "spread": 1.8}, "perfect crystal": {"r²SCAN": 2.1, "PBEsol": 3.3, "RPBE": 2.9, "spread": 1.2}}, "at_400_C": {"easiest direction": {"r²SCAN": 5.1, "PBEsol": 4.2, "RPBE": 5.2, "spread": 1.0}, "perfect crystal": {"r²SCAN": 7.2, "PBEsol": 7.8, "RPBE": 7.6, "spread": 0.6}}}}, "structures": {"of": "Sn in place of Al, with one Al vacancy, at the boundary, relaxed in r²SCAN", "cell_A": [[6.8402, -4.8015, 0.0], [1.689, 9.603, 0.0], [0.0, 0.0, 28.1067]], "boundary_at_z_A": 14.05, "symbols": "Cu Cu Cu Cu Cu Cu Cu Cu Al Al Al Al Al Al Al Al Al Al Al Al Al Al Al Al Cu Cu Cu Cu Cu Cu Cu Cu Cu Cu Cu Cu Cu Cu Cu Cu Cu Cu Cu Cu Cu Cu Cu Cu Cu Cu Cu Cu Cu Cu Cu Cu Cu Cu Cu Cu Cu Cu Cu Cu Al Al Al Al Al Al Al Al Al Al Al Al Al Al Al Al Al Al Al Al Al Al Al Al Al Al Al Al Al Al Al Al Al Al Al Al Al Al Al Al Al Al Al Al Al Al Al Al Al Al Al Al Al Al Al Al Al Al Al Al Al Al Al Al Al Al Al Al Al Al Al Al Al Al Al Al Al Al Sn", "lowest_form_A": [[1.46, 2.08, 0.71], [7.63, 3.55, 1.82], [1.59, 2.34, 26.37], [3.09, 0.71, 27.65], [2.31, 6.88, 0.71], [8.48, 8.35, 1.82], [2.43, 7.14, 26.37], [3.93, 5.51, 27.65], [5.3, 4.05, 1.02], [6.82, 1.18, 1.32], [2.38, 4.43, 1.5], [3.8, 1.88, 1.7], [5.43, 0.67, 26.75], [0.71, 0.08, 27.03], [3.82, 3.08, 27.09], [7.02, 2.82, 27.39], [6.14, 8.85, 1.02], [7.67, 5.98, 1.32], [3.22, 9.23, 1.5], [4.64, 6.68, 1.7], [6.27, 5.47, 26.75], [1.55, 4.88, 27.03], [4.67, 7.88, 27.09], [7.87, 7.62, 27.39], [5.33, 0.3, 3.06], [3.82, 1.78, 4.24], [2.32, 3.24, 5.41], [8.52, 4.73, 6.57], [6.18, 1.41, 7.74], [4.68, 2.89, 8.9], [3.21, 4.36, 10.09], [0.88, 1.01, 11.3], [7.04, 2.61, 12.29], [5.57, 4.14, 13.6], [7.05, 2.56, 14.73], [0.8, 1.09, 15.88], [3.14, 4.38, 17.05], [4.68, 2.97, 18.28], [6.2, 1.52, 19.44], [0.01, 0.05, 20.62], [2.37, 3.4, 21.78], [3.88, 1.94, 22.96], [5.38, 0.51, 24.16], [7.74, 3.88, 25.31], [6.18, 5.1, 3.06], [4.66, 6.58, 4.24], [3.16, 8.04, 5.41], [9.36, 9.53, 6.57], [7.03, 6.21, 7.73], [5.53, 7.69, 8.9], [4.05, 9.15, 10.11], [1.69, 5.81, 11.22], [7.9, 7.36, 12.34], [6.32, 8.93, 13.6], [7.74, 7.3, 14.77], [1.69, 5.88, 15.85], [4.01, 9.23, 17.13], [5.52, 7.77, 18.32], [7.04, 6.31, 19.48], [0.85, 4.86, 20.61], [3.21, 8.19, 21.78], [4.73, 6.74, 22.96], [6.23, 5.31, 24.17], [8.59, 8.68, 25.31], [1.47, 2.07, 3.27], [3.86, 4.25, 3.68], [6.17, 2.62, 3.71], [8.49, 4.72, 4.01], [5.32, 0.26, 5.62], [7.66, 2.4, 5.93], [2.34, 0.78, 6.08], [4.68, 2.93, 6.35], [2.33, 3.19, 7.97], [3.84, 0.56, 8.31], [7.01, 3.74, 8.35], [0.85, 1.06, 8.71], [6.17, 1.38, 10.28], [0.88, 3.46, 10.58], [3.24, 1.86, 10.79], [5.56, 4.1, 11.0], [3.25, 4.23, 12.59], [8.07, 4.87, 13.17], [4.77, 1.8, 13.04], [3.23, 0.71, 15.1], [6.12, 0.22, 15.54], [4.77, 2.89, 15.75], [7.06, 2.61, 17.3], [4.63, 0.5, 17.72], [2.29, 2.1, 17.78], [-0.0, -0.03, 18.08], [3.18, 4.51, 19.64], [0.84, 2.38, 20.01], [6.18, 3.98, 20.11], [3.85, 1.85, 20.41], [6.22, 1.62, 22.0], [4.72, 4.27, 22.36], [1.54, 1.07, 22.41], [7.7, 3.75, 22.76], [2.4, 3.49, 24.31], [7.73, 1.4, 24.61], [5.35, 2.98, 24.81], [3.06, 0.78, 25.09], [2.31, 6.87, 3.27], [4.7, 9.05, 3.68], [7.01, 7.42, 3.71], [9.33, 9.53, 4.01], [6.17, 5.06, 5.62], [8.51, 7.21, 5.93], [3.18, 5.58, 6.07], [5.52, 7.74, 6.35], [3.18, 8.01, 7.97], [4.69, 5.36, 8.29], [7.87, 8.53, 8.38], [1.69, 5.87, 8.69], [7.07, 6.2, 10.28], [1.72, 8.33, 10.56], [4.09, 6.68, 10.75], [6.38, 8.85, 11.03], [4.0, 8.98, 12.67], [8.62, 9.71, 12.88], [5.65, 6.56, 13.04], [2.44, 6.8, 13.3], [4.1, 5.53, 15.07], [2.52, 8.28, 15.44], [6.93, 5.01, 15.62], [5.53, 7.69, 15.78], [7.85, 7.42, 17.32], [5.45, 5.3, 17.76], [3.16, 6.87, 17.76], [0.84, 4.76, 18.06], [4.04, 9.33, 19.68], [1.7, 7.17, 19.99], [7.04, 8.79, 20.11], [4.69, 6.62, 20.42], [7.06, 6.42, 22.02], [5.56, 9.07, 22.36], [2.38, 5.87, 22.4], [8.56, 8.56, 22.76], [3.24, 8.29, 24.32], [8.57, 6.2, 24.61], [6.2, 7.79, 24.81], [3.9, 5.58, 25.09], [1.81, 3.29, 14.8]], "top_of_the_easiest_route_A": [[1.46, 2.08, 0.71], [7.63, 3.55, 1.82], [1.59, 2.34, 26.37], [3.09, 0.71, 27.65], [2.31, 6.88, 0.71], [8.48, 8.35, 1.82], [2.43, 7.14, 26.37], [3.93, 5.51, 27.65], [5.3, 4.05, 1.02], [6.82, 1.18, 1.32], [2.38, 4.43, 1.5], [3.8, 1.88, 1.7], [5.43, 0.67, 26.75], [0.71, 0.08, 27.03], [3.82, 3.08, 27.09], [7.02, 2.82, 27.39], [6.14, 8.85, 1.02], [7.67, 5.98, 1.32], [3.22, 9.23, 1.5], [4.64, 6.68, 1.7], [6.27, 5.47, 26.75], [1.55, 4.88, 27.03], [4.67, 7.88, 27.09], [7.87, 7.62, 27.39], [5.33, 0.31, 3.05], [3.82, 1.79, 4.23], [2.32, 3.27, 5.4], [8.52, 4.77, 6.55], [6.18, 1.44, 7.71], [4.68, 2.95, 8.86], [3.19, 4.44, 10.06], [0.91, 1.09, 11.34], [6.98, 2.73, 12.27], [5.51, 4.1, 13.62], [6.98, 2.49, 14.73], [0.8, 1.03, 15.94], [3.13, 4.34, 17.09], [4.67, 2.93, 18.33], [6.2, 1.46, 19.47], [0.01, 0.02, 20.66], [2.36, 3.37, 21.8], [3.88, 1.92, 22.98], [5.38, 0.49, 24.18], [7.74, 3.87, 25.32], [6.18, 5.11, 3.05], [4.67, 6.6, 4.23], [3.16, 8.07, 5.4], [9.36, 9.56, 6.55], [7.05, 6.26, 7.73], [5.54, 7.74, 8.87], [4.04, 9.19, 10.09], [1.63, 5.9, 11.22], [7.9, 7.44, 12.36], [6.26, 8.86, 13.65], [7.77, 7.22, 14.78], [1.65, 5.82, 15.87], [3.97, 9.15, 17.22], [5.53, 7.72, 18.35], [7.04, 6.27, 19.5], [0.85, 4.81, 20.64], [3.2, 8.16, 21.81], [4.72, 6.72, 22.98], [6.22, 5.29, 24.18], [8.59, 8.67, 25.31], [1.47, 2.08, 3.27], [3.86, 4.27, 3.67], [6.16, 2.63, 3.7], [8.49, 4.74, 4.0], [5.33, 0.28, 5.6], [7.67, 2.44, 5.91], [2.33, 0.8, 6.04], [4.68, 2.97, 6.32], [2.33, 3.26, 7.95], [3.85, 0.57, 8.22], [7.02, 3.78, 8.33], [0.86, 1.1, 8.71], [6.14, 1.45, 10.24], [0.87, 3.55, 10.61], [3.15, 1.92, 10.51], [5.58, 4.18, 10.93], [3.42, 4.79, 12.5], [8.08, 4.93, 13.2], [3.26, 0.58, 15.3], [1.61, 3.33, 15.29], [6.11, 0.13, 15.51], [4.75, 2.87, 15.8], [7.03, 2.56, 17.33], [4.65, 0.44, 17.76], [2.3, 2.06, 17.76], [-0.04, -0.09, 18.13], [3.18, 4.48, 19.66], [0.86, 2.34, 20.01], [6.18, 3.94, 20.14], [3.85, 1.81, 20.44], [6.22, 1.59, 22.02], [4.72, 4.25, 22.37], [1.54, 1.04, 22.42], [7.7, 3.72, 22.78], [2.4, 3.47, 24.32], [7.72, 1.38, 24.62], [5.36, 2.97, 24.82], [3.05, 0.77, 25.1], [2.31, 6.88, 3.27], [4.71, 9.06, 3.67], [7.01, 7.43, 3.7], [9.34, 9.54, 4.0], [6.18, 5.09, 5.61], [8.51, 7.25, 5.92], [3.18, 5.61, 6.05], [5.52, 7.76, 6.33], [3.18, 8.05, 7.96], [4.7, 5.42, 8.25], [7.89, 8.58, 8.39], [1.67, 5.93, 8.67], [7.1, 6.28, 10.28], [1.7, 8.41, 10.56], [4.08, 6.75, 10.67], [6.35, 8.91, 11.03], [3.97, 8.93, 12.66], [8.34, 9.93, 12.8], [5.64, 6.53, 13.02], [2.26, 6.92, 13.37], [4.02, 5.52, 15.1], [2.43, 8.22, 15.58], [6.9, 4.96, 15.64], [5.52, 7.59, 15.81], [7.85, 7.37, 17.32], [5.44, 5.25, 17.79], [3.15, 6.8, 17.82], [0.82, 4.7, 18.07], [4.04, 9.29, 19.72], [1.69, 7.14, 20.02], [7.03, 8.74, 20.15], [4.68, 6.59, 20.45], [7.06, 6.39, 22.04], [5.56, 9.05, 22.38], [2.38, 5.84, 22.42], [8.55, 8.53, 22.78], [3.24, 8.28, 24.32], [8.57, 6.19, 24.62], [6.2, 7.77, 24.82], [3.9, 5.57, 25.11], [3.34, 2.21, 13.23]]}, "run_times": ["search for forms and paths on the learned potential PET-MAD (143 atoms): 2,057 s on 16 vCPUs (Intel Xeon).", "r²SCAN relaxations of forms, paths and saddles in the DFT code, 8 runs (143 atoms): 11 to 71 s each on one H100.", "force constants on the learned potential PET-MAD, from which DFT's optimiser starts, 6 runs (143 atoms): 56 to 134 s each on 8 vCPUs (AMD EPYC, Intel Xeon).", "search for forms and paths on the learned potential PET-MAD, 9 runs (95 to 143 atoms): 3 to 403 s each on 8 vCPUs (AMD EPYC, Intel Xeon).", "r²SCAN single point, with a search for lower electronic states, in the DFT code, 8 runs (143 atoms): 33 to 42 s each on one H100.", "PBEsol stresses of the perfect crystal, for its lattice, in the DFT code (6 atoms): 51 s on 16 vCPUs (AMD EPYC).", "PBEsol single point, with a search for lower electronic states, in the DFT code, 4 runs (143 atoms): 17 to 23 s each on one H100.", "RPBE stresses of the perfect crystal, for its lattice, in the DFT code (6 atoms): 49 s on 16 vCPUs (AMD EPYC).", "RPBE single point, with a search for lower electronic states, in the DFT code, 4 runs (143 atoms): 18 to 22 s each on one H100.", "r²SCAN single point, with a search for lower electronic states, in the DFT code (144 atoms): 30 s on one H200.", "PBEsol single point, with a search for lower electronic states, in the DFT code (144 atoms): 15 s on one H200.", "RPBE single point, with a search for lower electronic states, in the DFT code (144 atoms): 20 s on one H200.", "r²SCAN relaxations of forms, paths and saddles in the DFT code, 11 runs (95 atoms): 120 to 285 s each on 8 vCPUs (AMD EPYC 9755).", "r²SCAN single point, with a search for lower electronic states, in the DFT code, 8 runs (95 to 96 atoms): 247 to 702 s each on 8 vCPUs (AMD EPYC, AMD EPYC 9755).", "PBEsol single point, with a search for lower electronic states, in the DFT code, 5 runs (95 to 96 atoms): 120 to 180 s each on 8 vCPUs (AMD EPYC, AMD EPYC 9755).", "RPBE single point, with a search for lower electronic states, in the DFT code, 5 runs (95 to 96 atoms): 129 to 187 s each on 8 vCPUs (AMD EPYC, AMD EPYC 9755)."]}